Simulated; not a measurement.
{"title": "Electromigration barriers: the divacancy in Al3Zr", "crystal": {"formula": "Al3Zr", "structure": "L12", "space group": "Pm-3m (221)", "r²SCAN conventional cell's edges in Å, and its angles": [4.086, 4.086, 4.086, 90.0, 90.0, 90.0]}, "method": "Plane-wave PAW DFT in our DFT code, in a periodic cell of 108 sites, at the perfect crystal's lattice at 0 K, with no spin–orbit coupling or zero-point energy. The learned potential PET-MAD proposed the starting structures, and gives none of the values. Structures and vibrations are r²SCAN's, without spin, with 0.25 eV of Gaussian smearing and k-points about 0.26 Å⁻¹ apart. Energies are single points on an interpolated mesh that is three times as fine, extrapolated from 0.15 eV of smearing to none, each with a search for lower electronic and magnetic states at 0.36 Å⁻¹. PBEsol and RPBE take those structures, scaled to their own volumes of the crystal. The smooth cutoff's middle is 360 eV in r²SCAN and 360 eV in the others. Each energy is corrected to zero pressure, by r²SCAN's stress and bulk modulus. The vibrations of form 2 were run separately, in 3 minutes on an H100, and aren't among its listed runs.", "lab_check": "This method missed its lab check. The main method differed from the measured values of 12 energies of vacancies' formation and migration by 12% on average; 5 elements' activation energies of self-diffusion by 3% on average; 5 elements' diffusion coefficients at high temperatures by a factor of 6.9 on average (all too low); 7 tracers' activation energies in compounds by 27% on average (5 too high); and 4 tracers' diffusion coefficients in compounds by a factor of 110 on average (all too low). Those are in Al, Co, Cu, Mo, MoSi2, Ni2Si, Ni3Al, NiAl, TiAl and W, and we found no firm value for Ru, Rh or Ir. Only the compounds' tracers were outside our limits. Compounds were taken as exactly stoichiometric, though a slight excess of one element can move their energies by more than these misses.", "our_tests": "In r²SCAN, in five or six crystals of high symmetry, cells of over twice the size moved 24 single defects' formation energies by 2% on average (0.13 eV at most), and 10 vacancies' barriers by 2% (0.08 eV). One of those cells' 9 searches for an interstitial missed its lowest form, by 0.2 eV. Denser k-points moved such energies by under 1% on average, and prefactors by up to threefold. A second search, on another potential, repeated 20 of 20 defects' barriers, and VASP's single points differed on 13 by under 1% on average (0.04 eV at most). A search can still miss a lower form or route. ", "about": "As this defect travels it carries 1 Al atom the other way and 1 Zr atom the other way. A migration barrier is the highest saddle of the lowest route found on which the defect advances without end, over the lowest form that has the same atoms, which needn't lie on that route. How much it carries depends on its number too, so the activation energy adds its formation energy, with atoms taken from or given to the bulk. That is an effective energy at 300 °C, with the chemical potentials that the bulk's single defects set at the exact composition. Rates are from classical harmonic transition-state theory, with the forms in equilibrium with each other, and are poor for barriers under about 0.15 eV. All methods use r²SCAN's vibrations of all the free atoms, in which any mode under 1.0 THz counts as that, but for a saddle's unstable one. Diffusion is that of a walk on the listed hops. A hop with no prefactor of its own takes that of r²SCAN's limiting one, and a form with no vibrations of its own takes the entropy of r²SCAN's lowest. The walk's count of parallel paths can be threefold off. The temperatures stand for a working chip, an accelerated test and the hottest step in making its wiring, at zero pressure. The current's force isn't calculated here. Lengths are in Å, volumes in Å³, charges in e and moments in μB. Bader charges are rough, and are left out where the program found their basins unstable.", "search": {"about": "The potential tried hops of near atoms of either element into an empty site, and of two in a chain where one alone fell back. The defect had to stay within about 5 Å across, with at most three further misplaced atoms or empty sites. It sought no saddle over 7 eV. r²SCAN screened the likely hops by single points, and refined the lowest routes by climbing-image elastic bands.", "on the potential": {"forms": 72, "elastic bands": 180}, "in r²SCAN": {"single points": 16, "relaxations": 5, "elastic bands": 4}}, "effective formation energy of its lowest form, eV": {"r²SCAN": 1.36, "PBEsol": 1.5, "RPBE": 1.16, "spread": "0.35 eV, or 26% of their mean size"}, "binding energy of form 1 against its parts far apart (Al vacancy and Zr vacancy), in eV, positive if bound": {"r²SCAN": -0.02, "PBEsol": -0.03, "RPBE": -0.03}, "supercell": [[12.259, 0.0, 0.0], [0.0, 12.259, 0.0], [0.0, 0.0, 12.259]], "perfect crystal, in r²SCAN": {"Al": {"mean Bader charge": -0.26, "mean Bader volume": 17.2}, "Zr": {"mean Bader charge": 0.79, "mean Bader volume": 16.5}}, "forms, with energies over each method's lowest": [{"form": 1, "energy, eV": {"r²SCAN": 0.0, "PBEsol": 0.0, "RPBE": 0.0}, "in r²SCAN": {"parts": [{"part": "Al vacancy", "neighbours": {"Al": "6 at 2.84, 2 at 2.89", "Zr": "4 at 2.91"}, "neighbours in the perfect cell": {"Al": "8 at 2.89", "Zr": "4 at 2.89"}, "neighbours' mean Bader charges": {"Al": -0.25, "Zr": 0.82}}, {"part": "Zr vacancy", "neighbours": {"Al": "10 at 2.80, 2 at 2.84"}, "neighbours in the perfect cell": {"Al": "12 at 2.89"}, "neighbours' mean Bader charges": {"Al": -0.2}}], "the parts' distances from each other": [5.0], "structure": {"elements, in order": "Al80Zr26", "positions": [[2.0626, 0.0218, 1.9876], [2.0625, 1.9869, 0.0231], [0.0047, 2.0437, 6.1036], [2.0351, 0.0024, 6.1279], [2.0164, 2.0318, 4.0466], [0.0125, 2.0311, 10.2614], [2.0997, -0.0019, 10.2759], [2.0567, 2.029, 8.1831], [0.005, 6.1035, 2.0438], [2.0168, 4.0471, 2.0321], [2.0358, 6.1282, 0.0025], [0.0157, 6.129, 6.1289], [2.0402, 4.0784, 6.1286], [2.0404, 6.1287, 4.0783], [0.0058, 6.1272, 10.219], [2.0533, 4.0736, 10.2309], [2.042, 6.1289, 8.1781], [0.0125, 10.2609, 2.0313], [2.057, 8.1831, 2.0291], [2.0995, 10.2761, -0.0017], [0.0054, 10.2188, 6.1268], [2.0419, 8.1783, 6.1289], [2.053, 10.2309, 4.0738], [0.0106, 10.2294, 10.2294], [2.0541, 8.1821, 10.2298], [2.0538, 10.2298, 8.1819], [4.1022, 1.9784, 1.9785], [6.0728, -0.0011, 1.9843], [6.0729, 1.9841, -0.0015], [4.0743, 2.0475, 6.123], [6.1359, 0.0057, 6.124], [6.1156, 2.0309, 4.0754], [4.0771, 1.9796, 10.2861], [6.0726, 0.0031, 10.2762], [6.1167, 2.0301, 8.1819], [4.0746, 6.1228, 2.0474], [6.1155, 4.0753, 2.0309], [6.1358, 6.124, 0.0055], [4.0835, 6.1278, 6.1278], [6.129, 4.0751, 6.1251], [6.1288, 6.1249, 4.0751], [4.0841, 6.1285, 10.2108], [6.1168, 4.0709, 10.2333], [6.1297, 6.129, 8.1774], [4.0772, 10.2858, 1.9798], [6.1168, 8.1816, 2.03], [6.073, 10.2765, 0.0037], [4.084, 10.2108, 6.1285], [6.1298, 8.1775, 6.129], [6.1168, 10.2334, 4.0706], [4.0869, 10.275, 10.2748], [6.1177, 8.1816, 10.2284], [6.1176, 10.2284, 8.1815], [8.1381, 2.03, 2.0299], [10.2519, 0.029, 2.0483], [10.2523, 2.0488, 0.0295], [8.177, 2.0422, 6.1238], [10.2203, 0.0016, 6.1279], [10.2505, 2.0434, 4.0577], [8.1767, 2.0311, 10.2345], [10.2191, 0.003, 10.2119], [10.215, 2.0425, 8.1782], [8.1774, 6.1239, 2.0421], [10.2504, 4.058, 2.0433], [10.2208, 6.128, 0.0019], [8.1543, 6.1285, 6.1285], [10.2172, 4.0682, 6.1302], [10.2173, 6.13, 4.068], [8.1697, 6.1283, 10.2172], [10.2189, 4.0793, 10.2178], [10.2175, 6.129, 8.1922], [8.1766, 10.2344, 2.0307], [10.215, 8.178, 2.0424], [10.219, 10.2116, 0.0026], [8.1697, 10.2173, 6.1282], [10.2175, 8.192, 6.1287], [10.2185, 10.2174, 4.0792], [8.1653, 10.2293, 10.2294], [10.2183, 8.1765, 10.2157], [10.2182, 10.2158, 8.1764], [-0.0116, -0.0187, -0.0183], [-0.0008, -0.018, 4.1058], [0.0012, 0.0096, 8.1748], [0.0003, 4.106, -0.0182], [0.0042, 4.0995, 4.1], [0.0076, 4.0686, 8.1835], [0.0015, 8.1747, 0.0097], [0.0076, 8.1833, 4.0685], [0.0075, 8.1814, 8.1814], [4.0826, 0.0024, 4.093], [4.0892, -0.001, 8.1609], [4.0826, 4.0923, 0.0023], [4.0813, 4.0826, 4.0829], [4.0865, 4.0838, 8.1739], [4.0896, 8.1612, -0.0011], [4.0865, 8.174, 4.0838], [4.0931, 8.1732, 8.1733], [8.1893, 0.0013, 0.0012], [8.1766, 0.0024, 4.0823], [8.1727, -0.0003, 8.1732], [8.1769, 4.0828, 0.0025], [8.1689, 4.076, 4.076], [8.1636, 4.078, 8.1801], [8.1729, 8.1728, -0.0002], [8.1634, 8.1799, 4.078], [8.1586, 8.1814, 8.1813]]}}}, {"form": 2, "energy, eV": {"r²SCAN": 0.13, "PBEsol": 0.1, "RPBE": 0.12}, "in r²SCAN": {"parts": ["Al vacancy", "Zr vacancy"], "the parts' distances from each other": [2.89], "its vibrations' entropy over form 1's, with thermal expansion, in k": 0.7, "its share of these defects at 300 °C": 0.06}}, {"form": 3, "energy, eV": {"r²SCAN": 1.35, "PBEsol": 1.27, "RPBE": 1.16}, "in r²SCAN": {"parts": ["Zr vacancy", "Zr vacancy", "Zr on Al's site"], "the parts' distances from each other, from an antisite's lattice site": [4.09, 2.89, 2.89]}}, {"form": 4, "energy, eV": {"r²SCAN": 1.39, "PBEsol": 1.3, "RPBE": 1.18}, "in r²SCAN": {"parts": ["Zr vacancy", "Zr vacancy", "Zr on Al's site"], "the parts' distances from each other, from an antisite's lattice site": [5.78, 2.89, 2.89]}}, {"form": 5, "energy, eV": {"r²SCAN": 1.67, "PBEsol": 1.5, "RPBE": 1.43}, "in r²SCAN": {"parts": ["Al vacancy", "Al vacancy", "Al on Zr's site"], "the parts' distances from each other, from an antisite's lattice site": [4.09, 2.89, 2.89]}}], "hops, with energies likewise": [{"hop": 1, "from form": 2, "to form": 5, "moves": ["Al goes 2.49 Å, from Al's site to Zr's site"], "saddle, eV": {"r²SCAN": 1.77, "PBEsol": 1.58, "RPBE": 1.52}}, {"hop": 2, "from form": 2, "to form": 3, "moves": ["Zr goes 2.73 Å along about ⟨01-1⟩, from Zr's site to Al's site"], "saddle, eV": {"r²SCAN": 2.46, "PBEsol": 2.33, "RPBE": 2.19}, "r²SCAN Vineyard prefactor from form 1, THz": 68.0}, {"hop": 3, "from form": 2, "to form": 4, "moves": ["Zr goes 2.92 Å along about ⟨011⟩, from Zr's site to Al's site"], "saddle, eV": {"r²SCAN": 2.45, "PBEsol": 2.31, "RPBE": 2.16}, "r²SCAN Vineyard prefactor from form 1, THz": 84.0}], "directions": {"in any direction": {"the hops in one period of r²SCAN's route, each in some orientation and sense": [3, 3, 1, 1, 1, 1], "limiting hop": {"r²SCAN": 3, "PBEsol": 3, "RPBE": 3}, "migration barrier, eV": {"r²SCAN": 2.45, "PBEsol": 2.31, "RPBE": 2.16, "spread": "0.29 eV, or 12% of their mean size"}, "form 1 isn't on this route, whose barrier from its own lowest form is, in eV": {"r²SCAN": 2.32, "PBEsol": 2.2, "RPBE": 2.04}, "activation energy, with its formation, eV": {"r²SCAN": 3.81, "PBEsol": 3.81, "RPBE": 3.32, "spread": "0.49 eV, or 14% of their mean size"}, "r²SCAN migration volume": 5.6, "rates": {"r²SCAN unstable mode, i THz": 2.5, "r²SCAN Vineyard prefactor from form 1, in the fixed cell, THz": 84.0, "prefactor with thermal expansion, as used, THz": 430.0, "log10 of the passages over one such saddle each way, per second, over the number of defects in the lowest form": {"100 °C": {"r²SCAN": -18.4, "PBEsol": -16.5, "RPBE": -14.6, "spread": 3.8}, "300 °C": {"r²SCAN": -6.9, "PBEsol": -5.7, "RPBE": -4.4, "spread": 2.5}, "400 °C": {"r²SCAN": -3.7, "PBEsol": -2.6, "RPBE": -1.5, "spread": 2.2}}}, "log10 of the defect's own diffusion coefficient at 300 °C, in cm²/s": {"r²SCAN": -22.6, "PBEsol": -21.5, "RPBE": -20.1}, "limiting saddle, in r²SCAN": {"moving atoms": [{"element": "Zr", "off the straight line": 0.0, "neighbours": {"Al": "4 at 2.68, 2 at 3.13", "Zr": "2 at 3.31"}, "Bader charge": 0.66, "Bader volume": 19.9}], "structure": {"elements, in order": "Al80Zr26", "positions": [[1.9088, 0.1036, 2.04], [1.9088, 2.04, 0.1036], [0.0001, 2.1065, 6.0198], [2.0624, -0.0306, 6.1516], [2.156, 1.9175, 4.1735], [0.0, 2.002, 10.2968], [1.9703, 0.0228, 10.2947], [2.0226, 2.0435, 8.1423], [0.0001, 6.0198, 2.1066], [2.156, 4.1735, 1.9175], [2.0624, 6.1516, -0.0306], [0.0001, 6.075, 6.0751], [1.9631, 4.0744, 6.0398], [1.9631, 6.0398, 4.0744], [0.0, 6.1547, 10.1908], [2.048, 4.0787, 10.2085], [2.0304, 6.1212, 8.1547], [0.0, 10.2968, 2.002], [2.0226, 8.1423, 2.0435], [1.9703, 10.2947, 0.0228], [0.0, 10.1908, 6.1547], [2.0304, 8.1547, 6.1212], [2.0481, 10.2085, 4.0787], [0.0, 10.2851, 10.2851], [2.0272, 8.2015, 10.2304], [2.0272, 10.2303, 8.2015], [4.0901, 2.0353, 2.0353], [6.1294, -0.0025, 2.0378], [6.1294, 2.0378, -0.0024], [4.1014, 2.0348, 6.1384], [6.1294, -0.0088, 6.1554], [6.1295, 2.0296, 4.0701], [4.0555, 2.0309, 10.2336], [6.1294, 0.0087, 10.2299], [6.1295, 2.0401, 8.1885], [4.1014, 6.1384, 2.0348], [6.1295, 4.0701, 2.0296], [6.1294, 6.1554, -0.0088], [4.0541, 6.1113, 6.1113], [6.1296, 4.0706, 6.1253], [6.1296, 6.1253, 4.0706], [4.0868, 6.147, 10.1963], [6.1294, 4.0887, 10.1884], [6.1295, 6.133, 8.1645], [4.0555, 10.2335, 2.0309], [6.1295, 8.1885, 2.0401], [6.1294, 10.2299, 0.0087], [4.0869, 10.1963, 6.147], [6.1295, 8.1645, 6.133], [6.1294, 10.1884, 4.0887], [4.06, 10.24, 10.24], [6.1294, 8.1834, 10.2102], [6.1294, 10.2103, 8.1834], [8.169, 2.0352, 2.0352], [10.35, 0.1038, 2.0402], [10.3501, 2.0402, 0.104], [8.1574, 2.0346, 6.1384], [10.1964, -0.031, 6.1517], [10.1024, 1.9168, 4.174], [8.2034, 2.0308, 10.2335], [10.2886, 0.0228, 10.2948], [10.2364, 2.0434, 8.1422], [8.1574, 6.1385, 2.0346], [10.1025, 4.1741, 1.9168], [10.1964, 6.1517, -0.031], [8.205, 6.1112, 6.1112], [10.2963, 4.0743, 6.0395], [10.2963, 6.0395, 4.0743], [8.1721, 6.147, 10.1961], [10.211, 4.0786, 10.2084], [10.2286, 6.1212, 8.1547], [8.2034, 10.2335, 2.0308], [10.2364, 8.1423, 2.0434], [10.2887, 10.2948, 0.0229], [8.1721, 10.1961, 6.147], [10.2286, 8.1547, 6.1212], [10.211, 10.2084, 4.0786], [8.1989, 10.24, 10.24], [10.2317, 8.2016, 10.2303], [10.2317, 10.2303, 8.2016], [0.0001, -0.0795, 4.1779], [0.0, 0.0148, 8.1664], [0.0, 4.1779, -0.0794], [-0.001, 3.0243, 3.0244], [0.0, 4.0823, 8.1773], [0.0, 8.1664, 0.0148], [0.0, 8.1773, 4.0823], [0.0, 8.1791, 8.1791], [4.0626, 0.0238, 0.0238], [4.1309, -0.0446, 4.102], [4.0823, 0.0002, 8.1883], [4.1309, 4.102, -0.0446], [4.0923, 4.067, 4.067], [4.0774, 4.0799, 8.1734], [4.0823, 8.1882, 0.0002], [4.0775, 8.1734, 4.0799], [4.0774, 8.1765, 8.1765], [8.1962, 0.0238, 0.0238], [8.1278, -0.0448, 4.102], [8.1765, 0.0001, 8.1884], [8.1278, 4.102, -0.0448], [8.167, 4.0668, 4.0668], [8.1817, 4.0798, 8.1734], [8.1766, 8.1883, 0.0001], [8.1817, 8.1734, 4.0799], [8.1815, 8.1765, 8.1765]]}}}}, "for reference, copper's vacancy, calculated alike": {"migration barrier, eV": {"r²SCAN": 0.81, "PBEsol": 0.82, "RPBE": 0.69}, "activation energy, with its formation, eV": {"r²SCAN": 1.96, "PBEsol": 2.07, "RPBE": 1.68}}, "run_times": ["r²SCAN relaxation of the crystal, and its stresses in each functional, in our DFT code (4 atoms): 23 s on 16 vCPUs (AMD EPYC).", "r²SCAN relaxation in our DFT code, 4 runs (106 to 108 atoms): 11 to 39 s each on 16 vCPUs (AMD EPYC).", "r²SCAN single point, with a search for lower electronic states, in our DFT code (108 atoms): 162 s on 16 vCPUs (AMD EPYC).", "PBEsol single point, with a search for lower electronic states, in our DFT code (108 atoms): 92 s on 16 vCPUs (AMD EPYC).", "RPBE single point, with a search for lower electronic states, in our DFT code (108 atoms): 73 s on 16 vCPUs (AMD EPYC).", "r²SCAN vibrations in our DFT code, 5 runs (106 to 108 atoms): 9 to 230 s each on one H200.", "search for forms and paths on a learned potential (106 atoms): 2,001 s on 16 vCPUs (AMD EPYC).", "r²SCAN single points on proposed structures in our DFT code, 3 runs (106 atoms): 79 to 131 s each on 16 vCPUs (AMD EPYC).", "r²SCAN climbing-image elastic band in our DFT code, 4 runs (106 atoms): 16 to 17 s each on one H200.", "r²SCAN relaxation in our DFT code, 2 runs (106 atoms): 7 to 8 s each on one H200.", "r²SCAN single point, with a search for lower electronic states, in our DFT code, 8 runs (106 atoms): 12 to 19 s each on one H200.", "PBEsol single point, with a search for lower electronic states, in our DFT code, 8 runs (106 atoms): 10 to 16 s each on one H200.", "RPBE single point, with a search for lower electronic states, in our DFT code, 8 runs (106 atoms): 10 to 17 s each on one H200."]}